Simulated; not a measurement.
{"formula": "Ba5Ge2Te2", "space_group": "Cmce", "property": "effective masses", "method": {"name": "r²SCAN+rVV10 without spin–orbit coupling or phonons, as the bare bands' conductivity masses, averaged over each edge's carriers at 300 K", "program": "The DFT code and BoltzTraP2 26.3.1", "known_error": "In our tests against HSE06 with spin–orbit coupling, r²SCAN's mean masses were 8% off for the electrons of 12 semiconductors and 13% off for the holes of nine, which were mostly too light."}, "notes": ["A carrier's mass is the harmonic mean over directions.", "The distance to the next band is the least at one k-point, among the states within 0.1 eV of the edge.", "Spin–orbit coupling splits a degenerate valence top, and can make the holes' density-of-states mass lighter.", "Values are capped at 50 mₑ. A heavier mass is only rough, and the interpolation's noise can make it far too light.", "Coordinates of k are in the reciprocal axes of the conventional cell.", "The remaining notes are on the crystal's structure and ground state.", "Without spin–orbit coupling, a narrow gap in r²SCAN+rVV10 of a compound of Sb, Te, Hg or Tl can be too wide as well as too narrow."], "structure": {"cell": {"a": 17.398, "b": 8.875, "c": 8.884}, "sites": [["Ba", "4a", 0, 0, 0], ["Ba", "16g", 0.1322, 0.1714, 0.3307], ["Ge", "8f", 0, 0.1088, 0.6081], ["Te", "8d", 0.2042, 0, 0]], "relaxed_in": "r²SCAN+rVV10", "starting_structure": "a guess, made by putting other elements into another crystal's structure, and relaxing or resizing it with learned potentials"}, "values": {"electron_mass_mₑ": 0.87, "electron_masses_by_direction_mₑ": {"along c": 0.63, "along b": 0.71, "along a": 2.3}, "electron_density_of_states_mass_mₑ": 2.3, "effective_density_of_conduction_states_at_300_K_per_cm3": 8.6e+19, "conduction_bottom_at": "near k = (0, 0.54, 0.42)", "distance_to_the_next_conduction_band_eV": 0.0, "hole_mass_mₑ": 0.47, "hole_masses_by_direction_mₑ": {"along c": 0.31, "along b": 0.32, "along a": "over 50"}, "hole_density_of_states_mass_mₑ": 2.1, "effective_density_of_valence_states_at_300_K_per_cm3": 7.6e+19, "valence_top_at": "zone-boundary point k = (0.5, 0.5, 0.5)", "distance_to_the_next_valence_band_eV": 0.0}, "ground_state": {"method": "r²SCAN+rVV10", "program": "dft", "energy_above_hull_meV_per_atom": 0, "magnetic_order": "none"}, "notes_on_the_results": {"notes": ["Holes, whose edge lies at the zone-boundary point k = (0.5, 0.5, 0.5): 0.31 mₑ along c, 0.32 along b and 88 along a, with a harmonic mean of 0.47. Their density-of-states mass, with all bands and valleys, is 2.10 mₑ. Two bands meet at the edge, to within 5 meV."]}, "run_times": {"this_property": ["r²SCAN+rVV10 single point with band energies, 6 runs (18 atoms, 36 k-points): from 18 s (bands at 24 k-points) to 1.9 min (bands at 320 k-points) on 16 vCPUs (Intel Xeon), summing to 7.3 min.", "r²SCAN+rVV10 single point with band energies (18 atoms, 36 k-points, bands at 2 k-points): 34 s on 4 vCPUs (Intel Xeon).", "BoltzTraP2, band interpolation and Boltzmann transport (18 atoms, 8 bands, 637 irreducible k-points): 13 s on 4 vCPUs (AMD EPYC).", "Together these used 2.0 vCPU-hours."]}}